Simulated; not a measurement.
{"formula": "Ca5As8", "space_group": "C2/m", "property": "band gap", "method": {"name": "HSE06, without phonons or spin–orbit coupling, but for the values that name the coupling", "program": "dft", "known_error": "In our tests on 150 semiconductors to which it gave 1 to 4 eV, HSE06 missed the measured gap by 0.3 eV on average, and was up to about 1 eV too narrow in ionic ones."}, "notes": ["HSE06's band edges were sought on its k-mesh, at points where the ground state's bands lie at or near their edges, and where its own levels pointed to a narrower gap. So a place that symmetry doesn't fix is usually taken from those bands, and is only rough.", "In our tests on 16 gaps under 4 eV, HSE06 with the coupling was 0.2 eV narrower than measured on average, and it can be 1 eV narrower in an ionic crystal.", "Coordinates of k are in the reciprocal axes of the conventional cell."], "structure": {"cell": {"a": 7.152, "b": 12.343, "c": 7.767, "beta": 107.89}, "sites": [["Ca", "2a", 0, 0, 0], ["Ca", "4g", 0, 0.3277, 0], ["Ca", "4h", 0, 0.1658, 0.5], ["As", "4i", 0.2596, 0, 0.7498], ["As", "4i", 0.4446, 0, 0.3295], ["As", "8j", 0.2439, 0.3376, 0.7467]], "relaxed_in": "r²SCAN+rVV10", "starting_structure": "a guess, made by putting other elements into another crystal's structure, and relaxing or resizing it with learned potentials"}, "values": {"band_gap_eV": 1.18, "gap_type": "indirect", "valence_top_at": "Γ", "conduction_bottom_at": "near k = (0.67, 0, −0.53)", "least_direct_gap_eV": 1.43, "least_direct_gap_at": "near k = (0.66, 0, −0.45)", "band_gap_with_spin_orbit_eV": 1.13}, "ground_state": {"method": "r²SCAN+rVV10", "program": "dft", "energy_above_hull_meV_per_atom": 17, "band_gap_eV": 0.81, "magnetic_order": "none"}, "notes_on_the_results": {"notes": ["The gap with spin–orbit coupling is HSE06's, less the 0.05 eV that the coupling takes from the gap in r²SCAN on this structure."]}, "run_times": {"this_property": ["HSE06 single point with band energies (13 atoms, 48 k-points, bands at 9 k-points): 75 s on 16 vCPUs (AMD EPYC).", "r²SCAN single point (13 atoms, 30 k-points): 14 s on 4 vCPUs (AMD EPYC).", "r²SCAN single point (13 atoms, 135 k-points): 10 s on 16 vCPUs (AMD EPYC).", "r²SCAN single point with band energies, 2 runs (13 atoms, 84 k-points): 11 s (bands at 26 k-points) and 23 s (bands at 136 k-points) on 16 vCPUs (AMD EPYC).", "r²SCAN single point with band energies (13 atoms, 84 k-points, bands at 20 k-points): 32 s on 4 vCPUs (AMD EPYC).", "r²SCAN+SOC single point with band energies (13 atoms, 48 k-points, with a search for the band edges over many further k-points): 25 s on 16 vCPUs (AMD EPYC).", "Together these used 41 vCPU-minutes.", "Of these, the runs added for a study of the band edges with spin–orbit coupling (methods run: r²SCAN, r²SCAN+SOC) used 21 vCPU-minutes.", "A calculation may also rest on runs that weren't added for it."]}}